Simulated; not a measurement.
{"reaction": "WOF4 + Al(C2H5)3 → WO(C2H5)F3 + Al(C2H5)2F", "what": "Exchange of ligands in the gas: F on W changes places with C2H5 on the Al of Al(C2H5)3.", "about": "One reaction of two uncharged molecules in the gas. The first is a precursor for atomic layer or chemical vapour deposition, a fragment of one or the product of its earlier exchanges, and the other a co-reactant, etchant, by-product or radical that it may meet. Such reactions run where doses overlap, and are only analogues of those on a surface. The reaction was listed by rule, so the same pair may react faster in another way, and its molecules may never have been made. Each is taken as a monomer, though some, such as BH3 and many of Al's, dimerise. Formulas show which atoms are joined, and no multiple bonds.", "method": {"program": "PySCF 2.15.1, in Gaussian basis sets with density fitting. Elements beyond Kr have scalar-relativistic core potentials, and lighter ones no relativity.", "search": "The learned potential OrbMol-v2 searched each molecule's shapes, conformers and spins. It sought the path from random guesses with the bonds half made, and by drawing the free molecules together, and followed each saddle down on both sides. Isomers of one complex are taken to interconvert freely.", "structures": "The lowest few forms of each molecule and the lowest path's saddles were relaxed in ωB97X-D3(BJ), in def2-TZVP with def2-SVP on C and H. So were that path's intermediates, and the reactants' complex and the deepest one where the potential binds them by over 34 kJ/mol, in one whole spin. That functional also gave the harmonic vibrations (by finite differences), the dipoles, the Mayer bond orders and the Hirshfeld charges, whose free atoms are spherical, spin-restricted Hartree–Fock ones. A structure that is marked as repeated is ωB97X-V's instead, as are its vibrations.", "energies": "Single points on those structures in def2-TZVPD, with no counterpoise correction. ωB97M-V is the main method, and each molecule has the spin that is lowest in it. Open shells are unrestricted, and so is a singlet saddle, pair's complex or molecule with a partly filled d shell, where ωB97X-D3(BJ) finds that lower. Those states were tested for stability only in that functional, from which the others start. The d⁰ molecules of Cr, Ru and Os were tested too, unless a doubt says otherwise, but are taken as open shells only where all four functionals prefer that by 8 kJ/mol or more, since exact exchange favours it. Other singlet molecules are restricted and untested. r²SCAN has no exact exchange, and usually puts barriers too low. Spin–orbit coupling is left out, but for the levels of free O, OH and halogen atoms, which are from separate first-order PBE0 runs in our DFT code.", "CCSD(T)": "On restricted Hartree–Fock orbitals with a frozen core, in def2-TZVPP, plus MP2's change on going to def2-QZVPP. It isn't extrapolated to a complete basis. Transition metals' outer s and p shells, and the d shells of Ga to Br and In to I, are correlated in these valence bases with no counterpoise correction, which overbinds their saddles and complexes (by up to 26 kJ/mol, or 39%, in a few tests in MP2).", "thermal_terms": "Ideal gases at 1 bar, of rigid rotors with unscaled harmonic vibrations, each in one conformer. The entropy of modes under about 100 cm⁻¹ is damped by Grimme's formula. All the methods share these terms.", "rates": "Transition-state theory from the free reactants over each saddle, with Eckart's tunnelling. That is in series with their meeting, as hard spheres 5 Å across, and with the products' parting, by detailed balance with such a meeting (or for a single product, with its falling apart at kT/h). They're forward rates, in the limit of high pressure, with any complex in a steady state. An error of 10 kJ/mol changes one eightfold at 300 °C. The shared entropies' error can be tenfold too, and isn't in the spread."}, "known_errors": ["Against measurements on small molecules, ωB97M-V missed three of our five marks. Its reaction enthalpies are off by 7 kJ/mol on average (8%) in 27 cases with no transition metal, which passed, and by 20 (24%) in 14 with one, which missed. Its 16 rates of abstraction are off threefold on average, which passed. Its 12 other rates are off twentyfold, and their changes between like cases by 106%, which missed. The worst are its only two of transition metals: Ti(NMe2)4 with NH3 is ten million times too slow, for no known reason, and Fe(CO)4 with H2, which changes spin, 20,000 times too fast. Its 20 activation energies are off by 7 kJ/mol (42%), which missed. In that order CCSD(T), which lacks that Ti case, is off by 6%, 16%, elevenfold, eightfold and 21%. Four more cases have no calculated rate. Nearly all the rates are of silanes and germanes, and none is of Mo, W, Ru, Rh or Ir, nor of an exchange between centres, a silylation, an addition to an oxo or a transfer of O.", "In 47 random cases with a rate, most of them small, a separate search from other random starts gave one over ten times higher in 1 (2%), by 300,000 times, and over ten times lower in 2.", "DFT refines only the potential's lowest saddle for a stage, unless that fails. "], "molecules": {"WOF4": {"spin": "singlet", "reacting_bonds": ["W–F 1.85 Å, order 1.02"], "charges_e": ["W +1.01"], "dipole_D": 0.39, "symmetry_number": 4}, "Al(C2H5)3": {"spin": "singlet", "reacting_bonds": ["Al–C 1.96 Å, order 1.03"], "charges_e": ["Al +0.57"], "dipole_D": 0.0, "symmetry_number": 3}, "WO(C2H5)F3": {"spin": "singlet", "reacting_bonds": ["W–C 2.11 Å, order 1.00"], "charges_e": ["W +0.90"], "dipole_D": 2.52, "symmetry_number": 1}, "Al(C2H5)2F": {"spin": "singlet", "reacting_bonds": ["Al–F 1.67 Å, order 1.06"], "charges_e": ["Al +0.63"], "dipole_D": 1.93, "symmetry_number": 1}}, "reaction_enthalpy_at_298_K_kJ_mol": {"ωB97M-V": -77.5, "PW6B95-D3(BJ)": -79.4, "PBE0-D3(BJ)": -75.3, "r²SCAN-D4": -70.4, "CCSD(T)": -84.0, "range": "13.6 kJ/mol, 18% of their mean size", "signs": "agree"}, "of_which_zero_point_kJ_mol": 2.8, "reaction_entropy_at_298_K_J_mol_K": 17.0, "ωB97M-V_reaction_free_energy_at_1_bar_kJ_mol": {"100 °C": -84.1, "200 °C": -86.1, "300 °C": -88.1, "400 °C": -90.1}, "paths": [{"whole_spin": "singlet", "tries": 288, "path": "The lowest found. A lower one may exist.", "stages": [{"saddle_between": "the reactants' complex and an intermediate with both the old and the new bonds, by descents in DFT", "imaginary_mode_cm-1": "86i", "enthalpy_over_the_free_reactants_at_298_K_kJ_mol": {"ωB97M-V": -37.4, "PW6B95-D3(BJ)": -40.5, "PBE0-D3(BJ)": -32.5, "r²SCAN-D4": -38.7, "range": "8.0 kJ/mol, 21% of their mean size", "signs": "agree"}, "of_which_zero_point_kJ_mol": 5.3, "entropy_at_298_K_J_mol_K": -183.2, "parting": ["W–F 1.93 Å, order 0.70", "Al–C 1.99 Å, order 0.95"], "forming": ["W–C 3.35 Å, order 0.08", "Al–F 2.03 Å, order 0.27"], "charge_on_the_first_reactants_atoms_e": 0.19, "structure_Å": "W 0.00 0.00 0.00; F 0.96 -1.54 -0.34; F -1.48 -1.01 0.43; F -0.93 1.45 0.86; F 1.55 0.85 0.52; O -0.26 0.51 -1.56; Al -1.17 1.47 2.88; C 0.32 0.24 3.32; H 0.22 0.30 4.43; H 1.31 0.68 3.12; C 0.32 -1.26 2.96; H -0.68 -1.70 3.00; H 0.72 -1.46 1.94; H 0.98 -1.86 3.60; C -2.99 0.74 2.99; H -3.28 0.66 4.05; H -3.01 -0.30 2.61; C -4.03 1.59 2.24; H -5.06 1.18 2.32; H -4.07 2.62 2.63; H -3.80 1.67 1.16; C -0.81 3.37 3.19; H -1.01 3.62 4.26; H -1.55 3.97 2.63; C 0.61 3.81 2.82; H 0.84 3.59 1.76; H 1.37 3.28 3.42; H 0.78 4.89 2.96"}, {"imaginary_mode_cm-1": "33i", "enthalpy_over_the_free_reactants_at_298_K_kJ_mol": {"ωB97M-V": -59.8, "PW6B95-D3(BJ)": -67.1, "PBE0-D3(BJ)": -56.3, "r²SCAN-D4": -60.1, "range": "10.8 kJ/mol, 18% of their mean size", "signs": "agree"}, "of_which_zero_point_kJ_mol": 8.2, "entropy_at_298_K_J_mol_K": -192.6, "parting": ["W–F 2.27 Å, order 0.27", "Al–C 2.42 Å, order 0.27"], "forming": ["W–C 2.22 Å, order 0.84", "Al–F 1.73 Å, order 0.75"], "charge_on_the_first_reactants_atoms_e": -0.2, "structure_Å": "W 0.00 0.00 0.00; F 1.45 -1.37 1.07; F 1.62 0.60 -0.69; F -0.82 1.20 -1.14; F -1.59 -0.01 0.99; O -0.24 -1.53 -0.66; Al 1.96 -0.86 2.65; C 0.64 1.00 1.88; H 0.19 0.58 2.80; H 1.74 1.12 1.97; C 0.09 2.43 1.70; H -1.01 2.43 1.63; H 0.37 3.08 2.55; H 0.49 2.90 0.79; C 3.81 -0.29 2.73; H 3.95 0.40 3.58; H 4.41 -1.18 3.00; C 4.36 0.33 1.44; H 4.26 -0.35 0.58; H 3.83 1.26 1.16; H 5.43 0.60 1.52; C 0.89 -1.67 4.06; H 0.84 -0.99 4.93; H 1.45 -2.55 4.43; C -0.52 -2.11 3.63; H -1.07 -2.61 4.44; H -1.14 -1.25 3.31; H -0.49 -2.80 2.77"}], "lowest_complexes_found": [{"what": "the products' complex", "enthalpy_over_the_free_reactants_at_298_K_kJ_mol": {"ωB97M-V": -183.8, "PW6B95-D3(BJ)": -185.4, "PBE0-D3(BJ)": -168.5, "r²SCAN-D4": -175.4, "range": "16.9 kJ/mol, 9% of their mean size", "signs": "agree"}, "entropy_at_298_K_J_mol_K": -187.5, "parting": ["W–F 2.21 Å, order 0.31", "Al–C 3.45 Å, order 0.00"], "forming": ["W–C 2.12 Å, order 1.12", "Al–F 1.80 Å, order 0.63"], "other_bonds_between_the_two": ["F–Al 1.87 Å, order 0.51"], "charge_on_the_first_reactants_atoms_e": -0.1}, {"what": "the reactants' complex", "enthalpy_over_the_free_reactants_at_298_K_kJ_mol": {"ωB97M-V": -41.6, "PW6B95-D3(BJ)": -43.3, "PBE0-D3(BJ)": -37.4, "r²SCAN-D4": -41.9, "range": "5.9 kJ/mol, 14% of their mean size", "signs": "agree"}, "entropy_at_298_K_J_mol_K": -170.4, "parting": ["W–F 1.91 Å, order 0.75", "Al–C 1.99 Å, order 0.96"], "forming": ["W–C 3.78 Å, order 0.00", "Al–F 2.10 Å, order 0.21"], "other_bonds_between_the_two": ["W–C 3.09 Å, order 0.16"], "charge_on_the_first_reactants_atoms_e": 0.15}]}], "rates": {"°C": [100, 200, 300, 400], "log10_rate_constant_cm3_per_molecule_and_s": {"ωB97M-V": [-10.8, -11.7, -12.3, -12.7], "PW6B95-D3(BJ)": [-10.4, -11.4, -12.0, -12.5], "PBE0-D3(BJ)": [-11.5, -12.3, -12.8, -13.1], "r²SCAN-D4": [-10.6, -11.6, -12.2, -12.6], "range": [1.1, 0.9, 0.8, 0.6]}, "ωB97M-V_log10_chance_per_collision": [-1.2, -2.2, -2.8, -3.2], "ωB97M-V_limited_at_300_°C_by": "a saddle", "ωB97M-V_tunnelling_factor_at_the_highest_saddle": [1.0, 1.0, 1.0, 1.0]}, "doubts": ["Some of these results are doubtful; see the notes after them."], "notes_on_the_results": {"doubts": ["Its highest saddle lies below the free reactants in electronic energy, where transition-state theory overstates the rate. No barrier was sought on the way into the complex before it."]}, "run_times": ["search over shapes, conformers and spins, with the learned potential OrbMol-v2, 4 runs (6 to 22 atoms): 18 to 98 s each on 4 vCPUs (AMD EPYC, Intel Xeon).", "ωB97X-D3(BJ) relaxations and vibrations, and single points in four functionals, in PySCF, 4 runs (6 to 22 atoms): 185 to 856 s each on 8 vCPUs (AMD EPYC, Intel Xeon).", "search for a reaction's path, with the learned potential OrbMol-v2, 2 runs (28 atoms): 1,934 to 2,004 s each on 16 vCPUs (AMD EPYC).", "ωB97X-D3(BJ) saddle search and vibrations, and single points in four functionals, in PySCF, 2 runs (28 atoms): 3,432 to 8,024 s each on 16 vCPUs (AMD EPYC, Intel Xeon).", "ωB97X-D3(BJ) relaxation of a complex, its vibrations, and single points in four functionals, in PySCF, 3 runs (28 atoms): 3,484 to 4,678 s each on 16 vCPUs (AMD EPYC, Intel Xeon).", "ωB97X-V relaxation of a complex, its vibrations, and single points in four functionals, in PySCF (28 atoms): 5,332 s on 32 vCPUs (Intel Xeon).", "CCSD(T) in a triple-zeta basis, and MP2 in that and a quadruple-zeta one, in PySCF (6 atoms): 486 s on 8 vCPUs (AMD EPYC).", "CCSD(T) in a triple-zeta basis, and MP2 in that and a quadruple-zeta one, in PySCF (22 atoms): 1,993 s on 32 vCPUs (AMD EPYC).", "CCSD(T) in a triple-zeta basis, and MP2 in that and a quadruple-zeta one, in PySCF, 2 runs (12 to 16 atoms): 998 to 1,882 s each on 16 vCPUs (AMD EPYC)."]}